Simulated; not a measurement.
{"formula": "Sr3ZnAl4O10", "space_group": "Pca2_1", "property": "band gap", "method": {"name": "HSE06, without phonons or spin–orbit coupling, but for the values that name the coupling", "program": "dft", "known_error": "In our tests on crystals other than halides to which it gave 4 to 6 eV, HSE06 missed 14 measured band gaps by 0.4 eV on average, nearly always too narrow, and 28 edges of absorption by as much, either way."}, "notes": ["Coordinates of k are in the reciprocal axes of the conventional cell."], "values": {"band_gap_eV": 5.39, "gap_type": "indirect", "valence_top_at": "zone-boundary point k = (0, 0.5, 0)", "conduction_bottom_at": "Γ", "least_direct_gap_eV": 5.48, "least_direct_gap_at": "Γ", "band_gap_with_spin_orbit_eV": 5.39}, "structure": {"cell": {"a": 17.035, "b": 5.26, "c": 11.099}, "sites": [["Sr", "4a", 0.0985, 0.1762, 0], ["Sr", "4a", 0.104, 0.1806, 0.352], ["Sr", "4a", 0.2066, 0.2064, 0.669], ["Zn", "4a", 0.0792, 0.6221, 0.5241], ["Al", "4a", 0.0259, 0.1249, 0.675], ["Al", "4a", 0.0753, 0.6122, 0.8161], ["Al", "4a", 0.1676, 0.7325, 0.1746], ["Al", "4a", 0.2474, 0.6785, 0.9237], ["O", "4a", 0.0035, 0.505, 0.916], ["O", "4a", 0.0625, 0.9789, 0.5449], ["O", "4a", 0.0663, 0.944, 0.7959], ["O", "4a", 0.0644, 0.4364, 0.6805], ["O", "4a", 0.0755, 0.8871, 0.178], ["O", "4a", 0.165, 0.4049, 0.1723], ["O", "4a", 0.1677, 0.501, 0.8651], ["O", "4a", 0.1798, 0.4742, 0.4803], ["O", "4a", 0.2136, 0.8722, 0.045], ["O", "4a", 0.2167, 0.8672, 0.3023]], "relaxed_in": "r²SCAN", "starting_structure": "a guess, made by putting other elements into another crystal's structure, and relaxing or resizing it with learned potentials"}, "ground_state": {"method": "r²SCAN", "program": "dft", "energy_above_hull_meV_per_atom": 0, "band_gap_eV": 4.29, "magnetic_order": "none"}, "notes_on_the_results": {"notes": ["Spin–orbit coupling doesn't change the gap in r²SCAN on this structure, and so is taken not to change HSE06's."]}, "run_times": {"this_property": ["HSE06 single point with band energies (72 atoms, 6 k-points, bands at 6 k-points): 92 s on 32 vCPUs (Intel Xeon).", "r²SCAN+SOC single point with band energies (72 atoms, 12 k-points, with a search for the band edges over many further k-points): 16 min on 16 vCPUs (AMD EPYC).", "Together these used 5.0 vCPU-hours.", "Of these, the runs added for a study of the band edges with spin–orbit coupling (methods run: r²SCAN+SOC) used 4.2 vCPU-hours.", "A calculation may also rest on runs that weren't added for it."]}}